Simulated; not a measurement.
{"film": "amorphous In₂O₃", "defect": "a doubly ionised oxygen vacancy", "series": "Oxygen vacancies in whole cells of amorphous In–Ga–Zn oxides, from film to film", "method": "Plane-wave PAW DFT in our DFT code, at the one k-point (¼, ¼, ¼) and at the film's own fixed lattice. r²SCAN found the structures, with the middle of a smooth cutoff at 330 eV in the searches and then at 540 eV. HSE06, DD-PBE0 and HISS are single points at those structures, at 510 eV. DD-PBE0 has 1/ε∞ = 0.243 of exact exchange, by the film's calculated ε∞, and HISS is a double range-separated hybrid. An even number of electrons was relaxed without spin, and then tested for a lower magnetic state in r²SCAN, but not in the hybrids. \"HSE06, relaxed\" has each structure converged again in HSE06. The search alone was at the k-point (½, ½, ½). A site is named by the metals about its O in the perfect film. A vacancy's site is the O's place that is left over when all O are matched to those by the least movement. The vacancy was relaxed at every O, and again with each near O halfway into it. Further starts came from a learned potential, which relaxed nine hard shakes at every O, and annealed the 16 lowest sites for 16 ps at up to 900 K. The neutral vacancy was relaxed at every O and about the lowest ionised forms, with metals drawn together, but had no anneal of its own, which may raise the level. A neutral form counts only if it keeps its electrons, though one that gives them to the conduction band may lie lower. A minimum or a hop wasn't kept if its atoms that move over 0.5 Å (16 or more, for a neutral form) form a chain across the cell, and so join their own images. A glass can relax for good when it's disturbed. So at low or limiting minima the defect was undone and the film relaxed, and any gain of over 0.05 eV was added back there, and at each minimum that is nearer to that film than to the first. That test can miss a gain, so a low site may still owe some of its depth to one. It can also find a gain that a form hadn't taken, which puts that form too high. A vacancy's O was put back in its own place and in other holes, 24 of them for the lowest sites. Hops between those minima were then tried in rounds, the likeliest to carry the flow first, by nudged elastic bands, and each saddle was converged and relaxed down both sides. It gets the lesser of their gains, and lies no lower than either. A converged elastic band also joins its own ends, at its top, and a low one that failed to was run longer, with twice the images. A band can step over a narrow saddle or a gain, or pass through a minimum or a hop that spans the cell, and so may join its ends too low. A minimum's chain across the cell was counted from the first film. But once the search had ended, up to two refused minima of charge +2 were tested further, if they lay over 0.05 eV under the lowest and had no chain as counted from a film that had relaxed for good. Each was kept if it stayed that low after more tests for a gain, and also after allowing for its change against plain vacancies in a cell four times as large. A gain that those tests found was also added back at any kept minimum that is nearer to its film than to every earlier one. The long-range barrier is the top of the lowest way that was found from a site to its own periodic image, over the cell's lowest site, without the zero-point energy. The diffusivity D is that of one defect in equilibrium on the whole periodic network, as the mean of three axes. The search aims at the lowest way in any direction, so D is often that of one channel, which repeats from cell to cell. Rates are from harmonic transition-state theory with quantum modes and no thermal expansion, times Skodje and Truhlar's tunnelling factor for a parabolic barrier. A prefactor is one saddle's rate divided by exp(−barrier/kT), so it includes the zero-point energy, which the barrier leaves out. Every method's rate has r²SCAN's prefactor, in which any other mode within 15 cm⁻¹ of zero counts as 15. The modes are the whole cell's, at the search's settings. A site's share of the time includes its vibrations' free energy, and a rate from the lowest site counts only for that site's share. Only the sites and saddles that matter most were converged at 540 eV, and have their own hybrids and modes. The rest keep the search's energies, moved as those moved on average, though a hybrid can reorder them by a few tenths of an eV. A linear fit of ours, of the hybrids' energies to interatomic distances, then picked any further minima of charge +2 that a hybrid might put under the lowest, and up to three of those were converged too. One was passed over if it lay in another relaxed film, or if its own or a neighbour's undoing showed a gain in r²SCAN, or by that fit one of over half its depth in a hybrid. No value is the fit's. It also picked saddles to converge, where their assumed heights made a hybrid's way across seem too low or too high. A step's free energy is never taken as lower than that of either end. Where unconverged minima more than halved D in that way, the weightiest were converged too. A missed hop would make D too low, and a missed deeper site too high. A real film also has rarer and deeper sites than one cell, and other defects that trap, so fewer defects should move more slowly there. A formation energy has the Fermi level at the same method's conduction edge, with the atoms at rest, counts O from ½O₂ and H from ½H₂, and has Kumagai and Oba's correction for a charge's images, as the mean over the cell's converged structures at that charge. The level is the Fermi level at which the lowest forms that were found at the two charges tie, wherever they lie in the cell. It's counted from that edge, so one in the gap is negative. D is the vacancy's, as the net flow of O that it carries, and not a tracer's. D at the edge is for the Fermi level at the conduction edge, if the ionised vacancy freely becomes the cell's lowest neutral one, which is assumed not to move. That one's hops would raise it, and a lower neutral form would lower it. It leaves out the charge +1, and the change in vibrations between those two. In, Ga and Zn count as bonded to O within 2.65, 2.35 and 2.5 Å, and to H within 2.45, 2.2 and 2.25. A bond to O is broken or made if it passes that by 0.15 Å on both sides.", "film's_making": "The film is modelled by 7 cubic, periodic and stoichiometric cells of 180 atoms, with no surface and no hydrogen of their own. A learned potential cooled each from a melt, at 30 K/ps from 1,900 to 700 K, at no pressure. Most compositions were cooled more slowly, but those like this one then tend to crystallise. 5 more of this film's cells were dropped for beginning to crystallise. r²SCAN relaxed the cells to zero pressure, though a cube keeps a shear stress of about 1 GPa, and aged them: it put a vacancy (neutral, and +2) or a proton at each O, or a hydride beside each metal atom, relaxed, undid that and relaxed again, and kept any form that was over 0.04 eV lower with no O–O or metal–metal bond. A wider search can still find lower ones. A sputtered or ALD film isn't made so, and its structure may differ.", "known_errors": "An ionised vacancy's change fills much of so small a cell, so one cell's figures are rough. In six cells of different compositions, r²SCAN's search went on with more starts at every O, about 65% more hops and a longer anneal at 1,000 K. That found a lower way across in three, by 0.10 to 0.32 eV, and moved the barrier by 0.13 eV (root mean square; 9%) and D at 300 °C by 0.9 of a decade. In 12 cells the lowest site and the two weightiest saddles were converged again in a cell eight times as large, in r²SCAN at the lower cutoff and with no new search. The heights of 19 saddles moved by 0.27 eV (root mean square; 19% of the mean barrier), and by up to 0.8, while 5 didn't converge. None of those cells was of lowered density. A minimum that is nearer to several relaxed films than to the first takes the greatest of their gains, which may be too much. At the search's own sites every method takes r²SCAN's gain, which the lowest has in about a third of the cells. Some of a site's depth in a hybrid may be a gain of the film's that r²SCAN lacks. The remaining tests were of single hops in such films. At the full cutoff and with opposite finite differences, 12 hops' r²SCAN prefactors moved by 0.08 of a decade (root mean square; 20%), but the harmonic approximation itself wasn't tested. At the same structures, 31 r²SCAN barriers differed in VASP by 0.05 eV (root mean square; 6%). Against the RPA at the same structures, 36 barriers of defects with H were on average 12% lower in r²SCAN, and 7 to 8% in HSE06 and DD-PBE0, while HISS's scattered by 12%. For 24 of bare vacancies, the root mean square difference was 5% in HSE06 and DD-PBE0, 10% in r²SCAN and 14% in HISS.", "lab_check": "We found no measured barrier or rate that is known to be this defect's, so these values are unchecked. Models of films' anneals and transistors' drift that were built on like calculations have missed their tests against measurements.", "cell": {"name": "cell 6", "atoms": "In72 O108", "side_Å": 13.45, "film's_density_g/cm³": 6.77, "defects_per_cm³": "4e+20"}, "search": "737 relaxations and 630 tried hops gave 482 minima and 359 saddles that were kept. Of those, 10 sites and 11 tops were converged at 540 eV and kept, which in r²SCAN at 300 °C have 88% of the defect's time and 63% of the resistance. The main ones are given.", "lowest_sites": [{"site": "O 104 (In3)", "film's_change": {"furthest_move": "O by 1.75 Å", "move_over_0.5_Å": "12 O and 7 In", "bonds_broken": "10 In–O", "bonds_made": "11 In–O"}, "over_the_lowest_eV": {"r²SCAN": 0.0, "HSE06": 0.0, "DD-PBE0": 0.0, "HISS": 0.13, "HSE06, relaxed": 0.0}, "share_of_the_defect's_time_in_r²SCAN": {"100 °C": "17%", "400 °C": "1%"}, "notes": ["The site and the change that are given are counted from the first film, by which this form spans the cell. It lies nearer to a film that has itself relaxed, in which it's the vacancy of an O on In4, 8.1 Å from that site, and moves 8 atoms by over 0.5 Å. It was kept after the search had ended, so no hop from it or neutral form about it was tried, and the barrier and D take the search's way across, which wasn't sought in its own film.", "In r²SCAN at the search's settings it lies 0.14 eV (13% of the long-range barrier) under the lowest site that the search kept. Relaxed again in a cell four times as large, where its form may change, it falls by 0.12 eV (10%) against plain vacancies, which isn't included.", "Its own film has gained 0.10 eV in the search's r²SCAN, and at the higher cutoffs 0.08 eV in r²SCAN, 0.30 eV in HSE06, 0.28 eV in DD-PBE0 and 0.48 eV in HISS. Each method had its own gain added back, with HSE06's for relaxed HSE06. For D that gain is a free energy, with both films' vibrations, and is never under zero. The search's own sites lack those corrections, so their shares of the time don't quite compare, and for D at the edge the neutral form has the vibrations of the lowest of them."]}, {"site": "O 104 (In3)", "film's_change": {"furthest_move": "O by 1.16 Å", "move_over_0.5_Å": "7 O and 3 In", "bonds_broken": "3 In–O", "bonds_made": "4 In–O"}, "over_the_lowest_eV": {"r²SCAN": 0.16, "HSE06": 0.05, "DD-PBE0": 0.07, "HISS": 0.09, "HSE06, relaxed": 0.05}, "share_of_the_defect's_time_in_r²SCAN": {"100 °C": "4%", "400 °C": "3%"}, "notes": ["Here or in a minimum beside it the film itself has relaxed for good, for which 0.08 eV, from the search, was added to every method's energy."]}, {"site": "O 132 (In4)", "film's_change": {"furthest_move": "O by 1.45 Å", "move_over_0.5_Å": "2 O", "bonds_broken": "2 In–O", "bonds_made": "3 In–O"}, "over_the_lowest_eV": {"r²SCAN": 0.17, "HSE06": 0.11, "DD-PBE0": 0.11, "HISS": 0.17, "HSE06, relaxed": 0.11}, "share_of_the_defect's_time_in_r²SCAN": {"100 °C": "42%", "400 °C": "32%"}}, {"site": "O 132 (In4)", "film's_change": {"furthest_move": "O by 1.49 Å", "move_over_0.5_Å": "3 O", "bonds_broken": "4 In–O", "bonds_made": "4 In–O"}, "over_the_lowest_eV": {"r²SCAN": 0.19, "HSE06": 0.1, "DD-PBE0": 0.11, "HISS": 0.13}, "share_of_the_defect's_time_in_r²SCAN": {"100 °C": "26%", "400 °C": "28%"}, "notes": ["Converging it again in HSE06 moved an atom by 0.8 Å, to another structure, so that has no value."]}, {"site": "O 104 (In3)", "film's_change": {"furthest_move": "O by 1.20 Å", "move_over_0.5_Å": "3 O and 4 In", "bonds_broken": "4 In–O", "bonds_made": "5 In–O"}, "over_the_lowest_eV": {"r²SCAN": 0.36, "HSE06": 0.12, "DD-PBE0": 0.14, "HISS": 0.0, "HSE06, relaxed": 0.12}, "share_of_the_defect's_time_in_r²SCAN": {"100 °C": "0%", "400 °C": "0%"}, "notes": ["The fit picked this site."]}], "lowest_way_across_in_r²SCAN": {"steps": 19, "sites": "O 126 (In5), O 165 (In4), O 89 (In3), O 96 (In4), O 128 (In4), O 106 (In4), O 146 (In3), O 126 (In5)"}, "limiting_steps": [{"step": "O moves into the vacancy", "top": "a saddle", "sites": ["In3", "In4"], "O_moves_Å": 2.27, "film's_change": {"furthest_move": "O by 2.27 Å", "move_over_0.5_Å": "4 O and 1 In", "bonds_broken": "6 In–O", "bonds_made": "5 In–O"}, "moving_O's_metals": "In at 2.05 Å (6 O), In at 2.12 Å (5 O), In at 2.36 Å (6 O)", "atoms_within_3.5_Å_of_the_moving_O_xyz": "O 0.00 0.00 0.00; In -1.13 -0.27 1.69; In 1.56 -0.61 -1.29; In -1.48 -1.43 -1.16; O -2.67 -0.01 0.11; O 2.37 1.25 -0.43; O -0.04 -0.90 -2.67; In 1.19 2.47 0.76; O 2.69 -1.50 0.26; O -1.27 1.66 2.43; O 0.33 -1.19 2.97; O 0.14 -3.11 -0.82; O -2.09 -2.41 0.70; In 1.44 -2.53 1.66", "imaginary_wavenumber_cm⁻¹": 103, "over_the_lowest_site_eV": {"r²SCAN": 1.28, "HSE06": 1.35, "DD-PBE0": 1.35, "HISS": 1.68, "HSE06, relaxed": 1.32}, "prefactor_from_r²SCAN's_lowest_site_THz": {"100 °C": 140000.0, "200 °C": 160000.0, "300 °C": 180000.0, "400 °C": 210000.0}, "share_of_the_network's_resistance_in_r²SCAN": {"100 °C": "62%", "400 °C": "38%"}}, {"step": "O moves into the vacancy", "top": "a saddle", "sites": ["In4", "In4"], "O_moves_Å": 2.69, "film's_change": {"furthest_move": "O by 2.69 Å", "move_over_0.5_Å": "4 O and 2 In", "bonds_broken": "5 In–O", "bonds_made": "6 In–O"}, "moving_O's_metals": "In at 2.08 Å (5 O), In at 2.12 Å (5 O), In at 2.44 Å (6 O)", "atoms_within_3.5_Å_of_the_moving_O_xyz": "O 0.00 0.00 0.00; In -1.63 -0.71 -1.09; In 1.97 0.30 -0.71; In -0.74 -1.02 2.09; O 1.36 -0.91 2.28; O 1.00 2.20 -1.46; In -0.41 2.82 -0.18; O -2.55 -1.10 0.88; O -0.59 -0.58 -2.96; O -1.23 0.83 2.87; O -0.51 -3.12 1.33", "imaginary_wavenumber_cm⁻¹": 71, "over_the_lowest_site_eV": {"r²SCAN": 1.24, "HSE06": 1.19, "DD-PBE0": 1.2, "HISS": 1.31, "HSE06, relaxed": 1.18}, "prefactor_from_r²SCAN's_lowest_site_THz": {"100 °C": 3900.0, "200 °C": 5400.0, "300 °C": 6900.0, "400 °C": 8200.0}, "share_of_the_network's_resistance_in_r²SCAN": {"100 °C": "5%", "400 °C": "7%"}, "sets_the_barrier_in": ["HSE06", "DD-PBE0", "HISS"]}, {"step": "O moves into the vacancy", "top": "a saddle", "sites": ["In3", "In3"], "O_moves_Å": 2.48, "film's_change": {"furthest_move": "O by 2.48 Å", "move_over_0.5_Å": "1 O", "bonds_broken": "3 In–O", "bonds_made": "2 In–O"}, "moving_O's_metals": "In at 1.98 Å (4 O), In at 2.10 Å (5 O), In at 2.43 Å (6 O), In at 2.51 Å (5 O)", "atoms_within_3.5_Å_of_the_moving_O_xyz": "O 0.00 0.00 0.00; In -0.57 1.23 1.44; In -0.61 -2.01 -0.12; O 0.00 -1.21 -2.10; In -0.47 0.95 -2.18; In 2.25 -0.14 -1.11; O 1.38 1.78 -1.50; O 0.78 2.78 1.42; O 0.75 -3.00 0.98; O -1.40 0.21 3.06; O -2.39 -2.12 1.08", "imaginary_wavenumber_cm⁻¹": 46, "over_the_lowest_site_eV": {"r²SCAN": 1.2, "HSE06": 1.22, "DD-PBE0": 1.22, "HISS": 1.37, "HSE06, relaxed": 1.2}, "prefactor_from_r²SCAN's_lowest_site_THz": {"100 °C": 510.0, "200 °C": 650.0, "300 °C": 800.0, "400 °C": 930.0}, "share_of_the_network's_resistance_in_r²SCAN": {"100 °C": "2%", "400 °C": "2%"}}, {"step": "O moves into the vacancy", "top": "a saddle", "sites": ["In3", "In5"], "O_moves_Å": 1.67, "film's_change": {"furthest_move": "O by 1.67 Å", "move_over_0.5_Å": "3 O", "bonds_broken": "2 In–O", "bonds_made": "3 In–O"}, "moving_O's_metals": "In at 2.03 Å (5 O), In at 2.03 Å (6 O)", "atoms_within_3.5_Å_of_the_moving_O_xyz": "O 0.00 0.00 0.00; In 2.02 -0.11 0.20; In -0.71 0.31 -1.88; O -2.65 0.25 -0.73; In -2.45 -0.15 1.34; O -1.00 -1.25 2.36; O 1.82 0.39 2.26; In -0.38 -2.78 1.13; O -0.11 2.79 -1.22; In -0.74 2.87 0.74; O -1.76 1.72 2.05; O 2.73 1.20 -1.35; O -1.87 -2.69 -0.47; O 2.76 -1.58 -1.11; O 0.92 -0.20 -3.35", "imaginary_wavenumber_cm⁻¹": 97, "over_the_lowest_site_eV": {"r²SCAN": 1.16, "HSE06": 1.04, "DD-PBE0": 1.05, "HISS": 1.09, "HSE06, relaxed": 1.03}, "prefactor_from_r²SCAN's_lowest_site_THz": {"100 °C": 140.0, "200 °C": 210.0, "300 °C": 280.0, "400 °C": 350.0}, "share_of_the_network's_resistance_in_r²SCAN": {"100 °C": "1%", "400 °C": "0%"}, "sets_the_barrier_in": ["r²SCAN"]}, {"step": "O moves into the vacancy", "top": "a saddle", "sites": ["In4", "In3"], "O_moves_Å": 1.68, "film's_change": {"furthest_move": "O by 1.68 Å", "move_over_0.5_Å": "5 O and 1 In", "bonds_broken": "6 In–O", "bonds_made": "5 In–O"}, "moving_O's_metals": "In at 2.02 Å (5 O), In at 2.13 Å (5 O), In at 2.55 Å (6 O), In at 2.63 Å (6 O)", "atoms_within_3.5_Å_of_the_moving_O_xyz": "O 0.00 0.00 0.00; In 0.45 1.41 1.38; In 0.51 -1.95 -0.70; In -2.00 1.40 -0.73; In 1.54 0.97 -1.89; O -0.59 1.03 -2.43; O 1.32 2.50 -0.34; O -0.73 -2.67 0.91; O -1.18 2.62 0.77; O 1.81 -1.17 -2.27; O -1.07 -2.23 -2.03; O 2.67 1.06 1.63; In -1.86 -1.63 2.25; O 1.98 -2.67 0.64", "imaginary_wavenumber_cm⁻¹": 104, "over_the_lowest_site_eV": {"r²SCAN": 1.18, "HSE06": 1.21, "DD-PBE0": 1.21, "HISS": 1.46, "HSE06, relaxed": 1.15}, "prefactor_from_r²SCAN's_lowest_site_THz": {"100 °C": 16000.0, "200 °C": 20000.0, "300 °C": 23000.0, "400 °C": 27000.0}, "share_of_the_network's_resistance_in_r²SCAN": {"100 °C": "0%", "400 °C": "0%"}, "sets_the_barrier_in": ["HSE06, relaxed"]}], "long-range_barrier_eV": {"r²SCAN": 1.16, "HSE06": 1.19, "DD-PBE0": 1.2, "HISS": 1.31, "HSE06, relaxed": 1.15}, "its_range_across_methods": {"eV": 0.17, "percent_of_their_mean": 14}, "that_barrier_plus_the_lowest_site's_formation_energy_eV": {"r²SCAN": 2.22, "HSE06": 2.35, "DD-PBE0": 2.91, "HISS": 3.47, "HSE06, relaxed": 2.35}, "plainly_relaxed_vacancies_over_the_lowest_site_in_r²SCAN_eV": {"least": 0.22, "median": 1.19}, "level_(+2/0)_between_the_lowest_forms,_from_the_conduction_edge_eV": {"r²SCAN": 0.79, "HSE06": 0.63, "DD-PBE0": 0.36, "HISS": 0.36, "HSE06, relaxed": 0.61}, "diffusivity": {"100 °C": {"log10_of_D_in_cm²/s": {"r²SCAN": -14.9, "HSE06": -17.1, "DD-PBE0": -16.9, "HISS": -18.1, "HSE06, relaxed": -16.8}, "range_in_decades": 3.2, "log10_of_D_at_the_edge": "the same"}, "200 °C": {"log10_of_D_in_cm²/s": {"r²SCAN": -11.8, "HSE06": -13.1, "DD-PBE0": -13.0, "HISS": -14.6, "HSE06, relaxed": -12.9}, "range_in_decades": 2.7, "log10_of_D_at_the_edge": "the same"}, "300 °C": {"log10_of_D_in_cm²/s": {"r²SCAN": -10.0, "HSE06": -10.8, "DD-PBE0": -10.8, "HISS": -12.2, "HSE06, relaxed": -10.7}, "range_in_decades": 2.3, "log10_of_D_at_the_edge": "the same"}, "400 °C": {"log10_of_D_in_cm²/s": {"r²SCAN": -8.7, "HSE06": -9.3, "DD-PBE0": -9.3, "HISS": -10.4, "HSE06, relaxed": -9.2}, "range_in_decades": 1.7, "log10_of_D_at_the_edge": "the same"}}, "Arrhenius_fit_of_D": {"activation_energy_eV": {"r²SCAN": 1.02, "HSE06": 1.3, "DD-PBE0": 1.28, "HISS": 1.27, "HSE06, relaxed": 1.28}, "log10_of_D0_in_cm²/s": {"r²SCAN": -1.0, "HSE06": 0.6, "DD-PBE0": 0.4, "HISS": -1.0, "HSE06, relaxed": 0.5}}, "notes": ["In the search, the defect was undone at 52 minima of charge +2, and gains of up to 0.33 eV were added back at 40 of all 482. Without that, r²SCAN's barrier in the search would be 1.29 eV and not 1.14.", "Of the minima that the fit picked, 3 were converged and kept.", "At 2 of the converged sites and tops the run in relaxed HSE06 failed or moved away, so the HSE06 single point stands in, plus the others' mean change on relaxing.", "In r²SCAN the level rests on a shallow neutral vacancy, whose electrons the band would probably take in a larger cell."], "run_times": ["rough r²SCAN relaxations of a search, in our DFT code, 233 runs (180 atoms): 37 to 1,565 s each on 4 vCPUs (AMD EPYC, Intel Xeon).", "rough r²SCAN searches for saddles, from guesses or nudged elastic bands, with their descents, in our DFT code, 246 runs (179 atoms): 234 to 6,583 s each on 4 vCPUs (AMD EPYC, Intel Xeon).", "rough r²SCAN relaxations of a search, in our DFT code, 53 runs (180 atoms): 31 to 1,150 s each on 8 vCPUs (AMD EPYC, Intel Xeon).", "rough r²SCAN relaxations in a cell four times as large, in our DFT code, 6 runs (719 to 720 atoms): 152 to 655 s each on 16 vCPUs (AMD EPYC, Intel Xeon).", "r²SCAN relaxation and single point, in our DFT code, 11 runs (179 to 180 atoms): 237 to 454 s each on 8 vCPUs (AMD EPYC, Intel Xeon).", "single points in HSE06, DD-PBE0, HISS, with the search for lower states, in our DFT code, 22 runs (179 to 180 atoms): 39 to 69 s each on one H100.", "HSE06 relaxation and single point, in our DFT code, 10 runs (179 atoms): 21 to 33 s each on one H100.", "the whole cell's rough r²SCAN force constants, by finite differences, in our DFT code, 23 runs (179 to 180 atoms): 140 to 200 s each on one H100.", "r²SCAN saddle search and single point, in our DFT code, 11 runs (179 atoms): 267 to 761 s each on 8 vCPUs (AMD EPYC, Intel Xeon).", "HSE06 saddle search and single point, in our DFT code, 11 runs (179 atoms): 31 to 69 s each on one H100.", "the molecule O₂ in each method, in our DFT code (2 atoms): 53 s on one H200."]}